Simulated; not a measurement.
{"property": "segregation of a dopant, solute or vacancy to a planar fault", "host": "AlAs", "host_structure": "zinc-blende", "fault": "intrinsic stacking fault on (1 1 1)", "guest": "C on a site of As, at a charge of −1", "series": ["Guests on sites of As at the intrinsic stacking fault on (1 1 1) in zinc-blende AlAs"], "definition": "A segregation energy is that of the cell with the guest at a site, less that with it at the reference, 12.7 Å from the fault's middle. A negative one means that the fault binds the guest. The cell has a uniform background of opposite charge, and no free carriers. The record is for this charge alone, which needn't be the stable one. The fault is polar: in r²SCAN an electron's potential energy steps by +0.049 eV across it, as the height rises towards the cation face. So a negative guest lies 0.049 eV higher anywhere above the fault, until free carriers screen the step. Its energies are shifted to count from the crystal on the other side, with the repeated cell's own field taken out. Every method takes r²SCAN's step, so they agree more than they otherwise would.", "method": "r²SCAN, with plane waves and PAW, in a fixed periodic cell of 192 sites, in which the faults lie 26 Å apart and the guest 13.9 Å from its images. The learned potential PET-MAD, which knows no charge, relaxed 20 starts, with the guest or its neighbours pushed off each site. r²SCAN relaxed every atom, from each ideal site, shaken and without symmetry. The plane waves faded out smoothly about a cutoff of 390 eV, with Gaussian smearing of 0.01 eV, and energies are taken to zero width. The k-mesh was 2×2×1, shifted off Γ. The DFT code's search for lower electronic states ran on each final structure, and included magnetic ones. HSE06 and PBEsol repeated the main sites as single points on r²SCAN's structures, at 390 and 390 eV. The structures were scaled by 0.999 for PBEsol, which brings the pure host to that functional's own volume. There is no spin–orbit coupling, and no vibration or temperature. Neighbours are listed out to 3.00 Å, or to 1.22 times the nearest one's distance if that is more.", "known_errors": "No segregation energy has been checked against a measurement. Wider or longer cells moved ten guests' energies by 0.003 eV (3%) on average, and at most by 0.019. A search with about three times the starts, and harder shakes, changed one of 32 cases drawn at random by over 0.01 eV: an interstitial H, by 0.08. None of those guests had a lone pair.", "segregation_energy_on_the_site_nearest_the_fault's_middle_eV": {"r2SCAN": 0.047, "HSE06": 0.035, "PBEsol": 0.037}, "agreement": "The methods agree on the sign. They span 0.012, or 30% of their mean size.", "lowest_site_near_the_fault": {"height_ang": -3.7, "segregation_energy_eV": {"r2SCAN": 0.018, "HSE06": 0.013, "PBEsol": 0.015}}, "sites": [{"height_ang": -0.41, "segregation_energy_eV": {"r2SCAN": 0.047, "HSE06": 0.035, "PBEsol": 0.037}, "r2SCAN": {"without_the_guest": {"stacking": "hexagonal", "neighbours_ang": "3 Al at 2.461, 1 Al at 2.467", "bader_charge_e": -2.11}, "neighbours_ang": "4 Al at 2.019", "move_off_the_site_ang": 0.0, "bader_charge_e": -2.93, "gap_on_a_mesh_that_misses_the_band_edges_eV": 1.98}}, {"height_ang": 2.88, "segregation_energy_eV": {"r2SCAN": 0.051, "HSE06": 0.043, "PBEsol": 0.043}, "r2SCAN": {"without_the_guest": {"stacking": "hexagonal", "neighbours_ang": "3 Al at 2.459, 1 Al at 2.467", "bader_charge_e": -2.11}, "neighbours_ang": "4 Al at 2.019", "move_off_the_site_ang": 0.0, "bader_charge_e": -2.93, "gap_on_a_mesh_that_misses_the_band_edges_eV": 1.97}}, {"height_ang": -3.7, "segregation_energy_eV": {"r2SCAN": 0.018, "HSE06": 0.013, "PBEsol": 0.015}, "r2SCAN": {"without_the_guest": {"stacking": "cubic", "neighbours_ang": "4 Al at 2.461", "bader_charge_e": -2.11}, "neighbours_ang": "4 Al at 2.020", "move_off_the_site_ang": 0.01, "bader_charge_e": -2.93, "gap_on_a_mesh_that_misses_the_band_edges_eV": 2.01}}, {"height_ang": -10.26, "segregation_energy_eV": {"r2SCAN": 0.0}, "r2SCAN": {"without_the_guest": {"stacking": "cubic", "neighbours_ang": "4 Al at 2.459", "bader_charge_e": -2.11}, "neighbours_ang": "4 Al at 2.019", "move_off_the_site_ang": 0.0, "bader_charge_e": -2.92, "gap_on_a_mesh_that_misses_the_band_edges_eV": 2.09}}, {"height_ang": 12.71, "role": "the reference", "stands_at_eV": 0.049, "r2SCAN": {"without_the_guest": {"stacking": "cubic", "neighbours_ang": "4 Al at 2.459", "bader_charge_e": -2.11}, "neighbours_ang": "4 Al at 2.019", "move_off_the_site_ang": 0.0, "bader_charge_e": -2.92, "gap_on_a_mesh_that_misses_the_band_edges_eV": 2.08}}], "clean_fault_r2SCAN": {"energy_mJ_per_m2": 27.0, "expansion_along_the_normal_ang": 0.024, "volume_for_each_site_ang3": 22.91}, "perfect_crystal_r2SCAN": {"space_group": "F-43m (216)", "unstrained_cell_to_which_the_indices_refer": {"a_ang": 5.679, "b_ang": 5.679, "c_ang": 5.679, "alpha": 90.0, "beta": 90.0, "gamma": 90.0}, "bulk_modulus_at_fixed_shape_and_sites_GPa": 76, "unstrained_gap_eV": 1.81}, "structures_r2SCAN": {"about": "The atoms are those nearest the guest, in Å from it, with z along the fault's normal.", "cell_ang": [[12.047, -6.955, 0.0], [0.0, 13.91, 0.0], [0.0, 0.0, 26.253]], "at_a_height_of_-0.41_ang": ["C 0.000 0.000 0.000", "Al 1.649 0.952 0.670", "Al 0.000 -1.905 0.670", "Al -1.650 0.952 0.670", "Al 0.000 0.000 -2.020", "As 1.959 1.131 3.188", "As 0.000 -2.262 3.188", "As -1.959 1.131 3.188", "As 1.963 3.382 0.008", "As 3.910 0.009 0.008", "As -1.947 -3.391 0.008", "As 1.947 -3.391 0.007", "As -3.910 0.009 0.008", "As -1.963 3.382 0.008", "As 1.942 1.121 -3.204", "As 0.000 -2.242 -3.204", "As -1.942 1.121 -3.204", "Al 0.000 0.000 4.128"], "at_the_reference": ["C 0.000 0.000 0.000", "Al 0.000 0.000 -2.017", "Al -1.651 -0.953 0.668", "Al 0.000 1.906 0.668", "Al 1.651 -0.953 0.668", "As 1.940 1.120 -3.191", "As 0.000 -2.241 -3.191", "As -1.940 1.120 -3.191", "As 0.000 2.269 3.173", "As -1.965 -1.135 3.173", "As 1.966 -1.135 3.172", "As 1.945 3.394 0.014", "As 3.912 -0.013 0.014", "As -1.967 -3.381 0.014", "As 1.967 -3.382 0.014", "As -3.912 -0.013 0.014", "As -1.945 3.394 0.014"]}, "run_times": ["r²SCAN relaxation of the perfect crystal, in the DFT code (2 atoms): 7 s on 8 vCPUs (AMD EPYC).", "r²SCAN relaxation of a fault, with single points of it and of the perfect crystal, in the DFT code, 2 runs (16 to 28 atoms): 43 to 103 s each on 16 vCPUs (AMD EPYC).", "a search of a guest's sites and forms on the learned potential PET-MAD (192 atoms): 74 s on 16 vCPUs (Intel Xeon).", "r²SCAN runs of the wide cell without a guest, in the DFT code, 2 runs (192 atoms): 42 to 117 s each on 16 vCPUs (AMD EPYC, AMD EPYC 9755).", "r²SCAN relaxation and single point of a guest at one site, in the DFT code, 5 runs (192 atoms): 403 to 727 s each on 16 vCPUs (Intel Xeon).", "HSE06 single points on r²SCAN's structures, in the DFT code (192 atoms): 3,000 s on 32 vCPUs (AMD EPYC 9755).", "PBEsol search for the perfect crystal's volume, in the DFT code (2 atoms): 4 s on 8 vCPUs (AMD EPYC).", "PBEsol single points on r²SCAN's structures, in the DFT code, 4 runs (192 atoms): 182 to 327 s each on 16 vCPUs (AMD EPYC 9755, Intel Xeon 6975P-C)."]}